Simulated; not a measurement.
{"material": "amorphous Si₈₀Mg₂₀ oxynitride with 39% N", "family": "silicate, aluminate and oxynitride glasses", "design": {"Al": 0, "Mg": 20, "Sr": 0, "La": 0, "Y": 0, "Sc": 0, "Ta": 0, "Ti": 0, "nitrogen": 39}, "nominal_atomic_percent": {"Si": 31.92, "Mg": 7.98, "O": 36.66, "N": 23.44}, "method": "One small cell of this glass, which a learned potential quenched from the melt. r²SCAN in the DFT code relaxed the atoms without spin, in a cell whose volume the potential had set, and HSE06 was run on the result. A gap lies between a cell's highest filled and lowest empty levels at Γ, so tail and defect states count. The formation energy is from the elements' crystals and O₂ and N₂ molecules, with no correction. The quench is many orders of magnitude faster than any real melt's, and the glass has no hydrogen or pores, so a deposited film may be denser or lighter. This composition may crystallise, unmix or lose nitrogen when it is really melted.", "check_against_measurements": "None of these values has been checked against measurements.", "atoms_in_the_cell": {"Mg": 6, "N": 18, "O": 29, "Si": 25}, "shows_crystalline_order": false, "formation_energy_ev_per_atom": -2.114, "r2scan_gap_ev": 3.287, "hse06_gap_ev": 4.21, "relaxation": {"converged": true, "steps": 6, "energy_change_ev": -0.125, "largest_force_left_ev_per_angstrom": 0.029}, "structure_from_the_learned_potential": {"cubic_cell_side_angstrom": 9.886, "positions_angstrom": {"Mg": [[3.05, 9.589, 8.398], [2.98, 6.639, 8.721], [0.713, 1.28, 3.375], [8.964, 3.724, 3.296], [0.611, 1.083, 0.441], [4.083, 2.391, 4.014]], "N": [[6.175, 8.362, 4.56], [7.169, 5.304, 9.586], [4.622, 4.057, 2.748], [2.411, 4.238, 0.703], [2.848, 5.918, 3.362], [6.727, 7.948, 9.778], [5.128, 3.185, 0.501], [6.564, 6.997, 7.142], [1.141, 3.182, 7.561], [4.452, 6.052, 0.766], [0.233, 7.28, 6.19], [4.021, 2.866, 7.862], [0.597, 7.516, 3.507], [5.925, 4.276, 7.451], [7.202, 2.475, 8.991], [7.544, 3.505, 1.859], [1.009, 5.904, 8.604], [8.729, 4.97, 7.198]], "O": [[6.608, 9.826, 7.94], [4.439, 8.304, 8.39], [3.571, 5.678, 7.184], [5.75, 1.829, 3.199], [0.889, 9.806, 1.978], [8.978, 7.929, 8.42], [5.321, 5.962, 4.75], [4.6, 0.546, 4.93], [2.303, 8.841, 5.163], [2.406, 1.475, 4.23], [9.241, 7.901, 1.141], [2.706, 0.903, 6.824], [8.796, 1.16, 7.093], [0.353, 5.079, 2.254], [6.551, 9.567, 2.556], [0.483, 2.554, 1.849], [0.305, 5.078, 4.701], [4.389, 8.072, 2.502], [8.632, 0.245, 9.629], [9.304, 2.29, 4.53], [7.213, 0.905, 5.105], [3.933, 3.937, 5.28], [6.651, 6.745, 2.203], [1.73, 8.313, 8.303], [9.744, 9.753, 4.915], [2.079, 7.51, 1.285], [7.851, 6.177, 4.966], [9.517, 3.923, 9.79], [2.193, 1.242, 9.241]], "Si": [[0.892, 3.969, 1.127], [6.111, 0.275, 4.112], [1.111, 5.887, 3.496], [5.992, 8.075, 2.892], [7.814, 3.752, 0.212], [2.408, 2.233, 7.933], [6.028, 8.29, 8.224], [0.729, 8.221, 1.953], [7.786, 0.998, 8.361], [5.945, 3.035, 2.092], [8.754, 1.112, 5.461], [9.21, 5.873, 5.804], [8.372, 8.453, 9.8], [3.436, 6.9, 1.966], [6.461, 6.958, 5.408], [4.282, 4.316, 6.913], [0.317, 4.481, 8.128], [2.999, 0.412, 5.295], [4.184, 5.076, 4.071], [0.531, 7.34, 7.912], [6.239, 6.453, 0.632], [3.984, 4.336, 1.081], [7.132, 5.436, 7.813], [5.55, 3.07, 8.699], [0.739, 8.361, 4.994]]}}, "structure_relaxed_by_dft": {"cubic_cell_side_angstrom": 9.886, "positions_angstrom": {"Mg": [[3.043, 9.606, 8.39], [3.008, 6.667, 8.632], [0.712, 1.297, 3.393], [8.953, 3.736, 3.322], [0.627, 1.073, 0.449], [4.084, 2.387, 3.995]], "N": [[6.223, 8.366, 4.556], [7.174, 5.305, 9.59], [4.64, 4.071, 2.732], [2.415, 4.12, 0.707], [2.842, 5.881, 3.346], [6.707, 7.955, 9.779], [5.152, 3.197, 0.5], [6.555, 6.998, 7.149], [1.14, 3.191, 7.553], [4.439, 6.044, 0.736], [0.231, 7.28, 6.196], [4.008, 2.905, 7.894], [0.605, 7.516, 3.518], [5.926, 4.297, 7.464], [7.211, 2.476, 8.994], [7.555, 3.513, 1.869], [1.046, 5.91, 8.592], [8.747, 5.006, 7.214]], "O": [[6.597, 9.829, 7.925], [4.431, 8.312, 8.363], [3.56, 5.683, 7.116], [5.787, 1.867, 3.224], [0.905, 9.808, 1.997], [8.973, 7.905, 8.425], [5.313, 5.977, 4.729], [4.597, 0.526, 4.903], [2.305, 8.85, 5.172], [2.407, 1.479, 4.229], [9.247, 7.918, 1.145], [2.739, 0.924, 6.818], [8.793, 1.143, 7.102], [0.361, 5.078, 2.259], [6.422, 9.579, 2.535], [0.446, 2.548, 1.87], [0.298, 5.071, 4.703], [4.364, 8.026, 2.536], [8.622, 0.235, 9.628], [9.308, 2.301, 4.561], [7.229, 0.868, 5.094], [3.97, 3.915, 5.267], [6.644, 6.751, 2.194], [1.714, 8.344, 8.29], [9.767, 9.772, 4.911], [2.064, 7.498, 1.29], [7.833, 6.149, 4.973], [9.523, 3.915, 9.794], [2.205, 1.254, 9.244]], "Si": [[0.887, 3.944, 1.151], [6.103, 0.273, 4.108], [1.116, 5.88, 3.505], [5.967, 8.059, 2.903], [7.823, 3.756, 0.222], [2.405, 2.248, 7.946], [6.021, 8.293, 8.22], [0.729, 8.226, 1.967], [7.776, 0.994, 8.367], [5.958, 3.05, 2.09], [8.762, 1.103, 5.478], [9.204, 5.881, 5.808], [8.364, 8.442, 9.796], [3.417, 6.869, 1.951], [6.445, 6.958, 5.419], [4.287, 4.322, 6.908], [0.338, 4.495, 8.122], [2.997, 0.42, 5.295], [4.192, 5.056, 4.071], [0.535, 7.339, 7.925], [6.233, 6.449, 0.627], [3.978, 4.32, 1.073], [7.143, 5.447, 7.813], [5.546, 3.091, 8.697], [0.743, 8.363, 5.014]]}}, "run_times": ["a learned potential's quench at 7 K/ps in LAMMPS, 4 melts to a run, 4 runs (401 atoms): 3,437 to 3,903 s each on 4 vCPUs (AMD EPYC).", "a learned potential's quench of 6 small cells in LAMMPS (78 atoms): 375 s on 4 vCPUs (AMD EPYC).", "r²SCAN relaxation, 6 runs (77 to 82 atoms): 13 to 43 s each on 16 vCPUs (AMD EPYC, Intel Xeon).", "r²SCAN single point, 6 runs (77 to 82 atoms): 5 to 11 s each on 16 vCPUs (AMD EPYC, Intel Xeon).", "HSE06 single point, 6 runs (77 to 82 atoms): 16 to 29 s each on 16 vCPUs (Intel Xeon)."]}